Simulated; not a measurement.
{"formula": "Sc2SiO4(CO3)", "space_group": "P-1", "property": "infrared spectrum", "method": {"name": "r²SCAN, from the harmonic vibrations at Γ and the Born charges", "program": "dft", "known_error": "In our tests of r²SCAN on 200 measured infrared and Raman lines of 41 crystals, half of the frequencies were within 1.6% and nine in ten within 7%, soft ones worst, but no intensity was compared with a measurement."}, "notes": ["By symmetry, the optical modes are 33Ag, seen in Raman spectra alone; and 30Au, seen in infrared spectra alone.", "Only a few kinds of bond are examined in naming a mode's motion, so it may also stretch others.", "The lines are at their harmonic, transverse frequencies. Stability away from Γ wasn't calculated. Intensities are areas, averaged over directions and for a mole of the formula as it's written. A relative one has the largest as 100, and is null where symmetry forbids the line. Only the main shares of the kinetic energy are given.", "The remaining notes are on the crystal's structure and ground state.", "The gap in r²SCAN is typically 20 to 30% too narrow, by our tests."], "caution": "Some of these results are doubtful; see the notes after them.", "values": {"infrared_active_lines": 30, "strongest_line_cm-1": 1490, "its_intensity_km_per_mol": 1739, "total_intensity_km_per_mol": 11165, "highest_polar_longitudinal_frequency_cm-1": 1571, "lines": [{"frequency_cm-1": 121, "symmetry": "Ag", "relative_intensity": null, "raman_active": true, "kinetic_energy": "O 51%, Sc 38%"}, {"frequency_cm-1": 131, "symmetry": "Au", "relative_intensity": 3, "raman_active": false, "kinetic_energy": "O 58%, Sc 38%"}, {"frequency_cm-1": 159, "symmetry": "Ag", "relative_intensity": null, "raman_active": true, "kinetic_energy": "Sc 67%, O 29%"}, {"frequency_cm-1": 164, "symmetry": "Ag", "relative_intensity": null, "raman_active": true, "kinetic_energy": "Sc 49%, O 40%"}, {"frequency_cm-1": 177, "symmetry": "Au", "relative_intensity": 6, "raman_active": false, "kinetic_energy": "Sc 62%, O 31%"}, {"frequency_cm-1": 188, "symmetry": "Au", "relative_intensity": 6, "raman_active": false, "kinetic_energy": "O 62%, Sc 28%"}, {"frequency_cm-1": 195, "symmetry": "Ag", "relative_intensity": null, "raman_active": true, "kinetic_energy": "Sc 53%, O 44%", "motion": "stretches Sc–O"}, {"frequency_cm-1": 205, "symmetry": "Ag", "relative_intensity": null, "raman_active": true, "kinetic_energy": "O 65%, Sc 32%"}, {"frequency_cm-1": 218, "symmetry": "Au", "relative_intensity": 9, "raman_active": false, "kinetic_energy": "O 54%, Sc 40%"}, {"frequency_cm-1": 223, "symmetry": "Ag", "relative_intensity": null, "raman_active": true, "kinetic_energy": "O 56%, Sc 34%"}, {"frequency_cm-1": 232, "symmetry": "Ag", "relative_intensity": null, "raman_active": true, "kinetic_energy": "O 53%, Sc 34%"}, {"frequency_cm-1": 244, "symmetry": "Au", "relative_intensity": 8, "raman_active": false, "kinetic_energy": "Sc 47%, O 43%"}, {"frequency_cm-1": 246, "symmetry": "Ag", "relative_intensity": null, "raman_active": true, "kinetic_energy": "O 46%, Sc 30%, Si 23%"}, {"frequency_cm-1": 250, "symmetry": "Au", "relative_intensity": 2, "raman_active": false, "kinetic_energy": "O 88%"}, {"frequency_cm-1": 255, "symmetry": "Ag", "relative_intensity": null, "raman_active": true, "kinetic_energy": "O 58%, Sc 27%"}, {"frequency_cm-1": 260, "symmetry": "Au", "relative_intensity": 30, "raman_active": false, "kinetic_energy": "O 47%, Sc 43%", "motion": "stretches Sc–O"}, {"frequency_cm-1": 265, "symmetry": "Ag", "relative_intensity": null, "raman_active": true, "kinetic_energy": "Sc 47%, O 35%, Si 17%"}, {"frequency_cm-1": 283, "symmetry": "Au", "relative_intensity": 47, "raman_active": false, "kinetic_energy": "O 56%, Sc 39%", "motion": "stretches Sc–O"}, {"frequency_cm-1": 289, "symmetry": "Ag", "relative_intensity": null, "raman_active": true, "kinetic_energy": "O 69%, Sc 26%"}, {"frequency_cm-1": 297, "symmetry": "Ag", "relative_intensity": null, "raman_active": true, "kinetic_energy": "O 54%, Sc 41%", "motion": "stretches Sc–O"}, {"frequency_cm-1": 299, "symmetry": "Au", "relative_intensity": 40, "raman_active": false, "kinetic_energy": "O 49%, Sc 40%", "motion": "stretches Sc–O"}, {"frequency_cm-1": 308, "symmetry": "Ag", "relative_intensity": null, "raman_active": true, "kinetic_energy": "O 85%"}, {"frequency_cm-1": 311, "symmetry": "Au", "relative_intensity": 15, "raman_active": false, "kinetic_energy": "O 75%, Sc 18%", "motion": "stretches Sc–O"}, {"frequency_cm-1": 316, "symmetry": "Au", "relative_intensity": 18, "raman_active": false, "kinetic_energy": "O 49%, Sc 48%", "motion": "stretches Sc–O"}, {"frequency_cm-1": 328, "symmetry": "Ag", "relative_intensity": null, "raman_active": true, "kinetic_energy": "O 77%", "motion": "stretches Sc–O"}, {"frequency_cm-1": 349, "symmetry": "Au", "relative_intensity": 0, "raman_active": false, "kinetic_energy": "O 91%"}, {"frequency_cm-1": 350, "symmetry": "Ag", "relative_intensity": null, "raman_active": true, "kinetic_energy": "O 73%", "motion": "stretches Sc–O"}, {"frequency_cm-1": 368, "symmetry": "Au", "relative_intensity": 14, "raman_active": false, "kinetic_energy": "O 80%", "motion": "stretches Sc–O"}, {"frequency_cm-1": 377, "symmetry": "Ag", "relative_intensity": null, "raman_active": true, "kinetic_energy": "O 82%", "motion": "stretches Sc–O"}, {"frequency_cm-1": 382, "symmetry": "Au", "relative_intensity": 15, "raman_active": false, "kinetic_energy": "O 71%, Sc 20%", "motion": "stretches Sc–O"}, {"frequency_cm-1": 385, "symmetry": "Ag", "relative_intensity": null, "raman_active": true, "kinetic_energy": "O 63%, Sc 31%", "motion": "stretches Sc–O"}, {"frequency_cm-1": 396, "symmetry": "Au", "relative_intensity": 15, "raman_active": false, "kinetic_energy": "O 87%", "motion": "stretches Sc–O"}, {"frequency_cm-1": 399, "symmetry": "Ag", "relative_intensity": null, "raman_active": true, "kinetic_energy": "O 87%", "motion": "stretches Sc–O"}, {"frequency_cm-1": 418, "symmetry": "Ag", "relative_intensity": null, "raman_active": true, "kinetic_energy": "O 83%", "motion": "stretches Sc–O"}, {"frequency_cm-1": 437, "symmetry": "Au", "relative_intensity": 1, "raman_active": false, "kinetic_energy": "O 86%", "motion": "bends SiO₄ groups"}, {"frequency_cm-1": 447, "symmetry": "Ag", "relative_intensity": null, "raman_active": true, "kinetic_energy": "O 91%", "motion": "bends SiO₄ groups"}, {"frequency_cm-1": 484, "symmetry": "Au", "relative_intensity": 6, "raman_active": false, "kinetic_energy": "O 76%, Si 21%", "motion": "bends SiO₄ groups"}, {"frequency_cm-1": 504, "symmetry": "Au", "relative_intensity": 5, "raman_active": false, "kinetic_energy": "O 80%", "motion": "bends SiO₄ groups"}, {"frequency_cm-1": 534, "symmetry": "Ag", "relative_intensity": null, "raman_active": true, "kinetic_energy": "O 73%, Si 20%", "motion": "bends SiO₄ groups"}, {"frequency_cm-1": 555, "symmetry": "Au", "relative_intensity": 16, "raman_active": false, "kinetic_energy": "O 71%, Si 22%", "motion": "bends SiO₄ groups"}, {"frequency_cm-1": 563, "symmetry": "Ag", "relative_intensity": null, "raman_active": true, "kinetic_energy": "O 76%, Si 20%", "motion": "bends SiO₄ groups"}, {"frequency_cm-1": 582, "symmetry": "Au", "relative_intensity": 9, "raman_active": false, "kinetic_energy": "O 72%, Si 20%", "motion": "bends SiO₄ groups"}, {"frequency_cm-1": 599, "symmetry": "Ag", "relative_intensity": null, "raman_active": true, "kinetic_energy": "O 65%, Si 23%", "motion": "bends SiO₄ groups"}, {"frequency_cm-1": 686, "symmetry": "Au", "relative_intensity": 0, "raman_active": false, "kinetic_energy": "O 89%", "motion": "bends CO₃ groups"}, {"frequency_cm-1": 698, "symmetry": "Ag", "relative_intensity": null, "raman_active": true, "kinetic_energy": "O 91%", "motion": "bends CO₃ groups"}, {"frequency_cm-1": 732, "symmetry": "Ag", "relative_intensity": null, "raman_active": true, "kinetic_energy": "O 91%", "motion": "bends CO₃ groups"}, {"frequency_cm-1": 739, "symmetry": "Au", "relative_intensity": 1, "raman_active": false, "kinetic_energy": "O 90%", "motion": "bends CO₃ groups"}, {"frequency_cm-1": 833, "symmetry": "Au", "relative_intensity": 12, "raman_active": false, "kinetic_energy": "C 65%, O 31%", "motion": "bends CO₃ groups"}, {"frequency_cm-1": 839, "symmetry": "Au", "relative_intensity": 38, "raman_active": false, "kinetic_energy": "O 65%, Si 24%", "motion": "stretches Si–O antisymmetrically"}, {"frequency_cm-1": 843, "symmetry": "Ag", "relative_intensity": null, "raman_active": true, "kinetic_energy": "C 72%, O 28%", "motion": "bends CO₃ groups"}, {"frequency_cm-1": 847, "symmetry": "Ag", "relative_intensity": null, "raman_active": true, "kinetic_energy": "O 70%, Si 28%", "motion": "stretches Si–O antisymmetrically"}, {"frequency_cm-1": 893, "symmetry": "Au", "relative_intensity": 25, "raman_active": false, "kinetic_energy": "O 86%", "motion": "stretches Si–O"}, {"frequency_cm-1": 910, "symmetry": "Ag", "relative_intensity": null, "raman_active": true, "kinetic_energy": "O 90%", "motion": "stretches Si–O"}, {"frequency_cm-1": 925, "symmetry": "Au", "relative_intensity": 54, "raman_active": false, "kinetic_energy": "O 60%, Si 39%", "motion": "stretches Si–O antisymmetrically"}, {"frequency_cm-1": 953, "symmetry": "Ag", "relative_intensity": null, "raman_active": true, "kinetic_energy": "O 61%, Si 38%", "motion": "stretches Si–O antisymmetrically"}, {"frequency_cm-1": 959, "symmetry": "Au", "relative_intensity": 58, "raman_active": false, "kinetic_energy": "O 60%, Si 39%", "motion": "stretches Si–O antisymmetrically"}, {"frequency_cm-1": 988, "symmetry": "Ag", "relative_intensity": null, "raman_active": true, "kinetic_energy": "O 60%, Si 38%", "motion": "stretches Si–O antisymmetrically"}, {"frequency_cm-1": 1109, "symmetry": "Au", "relative_intensity": 3, "raman_active": false, "kinetic_energy": "O 98%", "motion": "stretches C–O symmetrically"}, {"frequency_cm-1": 1114, "symmetry": "Ag", "relative_intensity": null, "raman_active": true, "kinetic_energy": "O 97%", "motion": "stretches C–O symmetrically"}, {"frequency_cm-1": 1378, "symmetry": "Ag", "relative_intensity": null, "raman_active": true, "kinetic_energy": "C 72%, O 27%", "motion": "stretches C–O antisymmetrically"}, {"frequency_cm-1": 1435, "symmetry": "Au", "relative_intensity": 84, "raman_active": false, "kinetic_energy": "C 71%, O 28%", "motion": "stretches C–O antisymmetrically"}, {"frequency_cm-1": 1490, "symmetry": "Au", "relative_intensity": 100, "raman_active": false, "kinetic_energy": "C 72%, O 27%", "motion": "stretches C–O antisymmetrically"}, {"frequency_cm-1": 1497, "symmetry": "Ag", "relative_intensity": null, "raman_active": true, "kinetic_energy": "C 73%, O 27%", "motion": "stretches C–O antisymmetrically"}]}, "structure": {"cell": {"a": 6.194, "b": 6.33, "c": 6.38, "alpha": 94.26, "beta": 94.84, "gamma": 116.1}, "sites": [["Sc", "2i", 0.25, 0.3091, 0.0831], ["Sc", "2i", 0.2506, 0.8229, 0.3289], ["Si", "2i", 0.2321, 0.751, 0.8388], ["C", "2i", 0.3012, 0.2645, 0.5798], ["O", "2i", 0.0406, 0.4599, 0.2325], ["O", "2i", 0.1461, 0.2491, 0.7033], ["O", "2i", 0.1722, 0.913, 0.019], ["O", "2i", 0.2314, 0.1663, 0.3838], ["O", "2i", 0.358, 0.9003, 0.652], ["O", "2i", 0.4042, 0.6497, 0.9541], ["O", "2i", 0.4726, 0.6296, 0.3529]], "relaxed_in": "r²SCAN", "starting_structure": "a guess, made by putting other elements into another crystal's structure, and relaxing or resizing it with learned potentials"}, "ground_state": {"method": "r²SCAN", "program": "dft", "energy_above_hull_meV_per_atom": 4, "magnetic_order": "none"}, "notes_on_the_results": {"notes": ["The second strongest line, at 1435 cm⁻¹, is 84% as strong as the strongest, so a small error could make them change places.", "The Born charges, as means over directions and each element's atoms, are 3.91 for Sc, 3.48 for Si, 2.61 for C and −1.99 for O. A line's dipole needn't follow from the mean Born charges, since their principal values run from 0.72 to 3.77 for C and from −3.11 to −0.73 for O."]}, "run_times": {"this_property": ["r²SCAN DFPT Γ-point phonons, permittivity and Born charges with their ground state (22 atoms, 48 k-points, further k-points of its own for the field's response): 25 s on 16 vCPUs (AMD EPYC)."]}}